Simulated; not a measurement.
{"subject": "a clean grain boundary", "material": "NiSi2 (fluorite)", "boundary": "Σ13 (320)[001] symmetric tilt boundary", "method": "Plane-wave PAW DFT in our DFT code, at 0 K, without vibrations or spin–orbit coupling. The cell is a periodic bicrystal of 198 atoms, with two equivalent boundaries about 13 Å apart. r²SCAN relaxed its atoms (to 0.01 eV/Å, from a shaken start in place of the program's test for saddles) and its third vector, with the other two held at r²SCAN's bulk lattice. The boundary's energy is the bicrystal's excess over the perfect crystal, on the same k-points in the plane. The work of separation is the energy to part one boundary into two faces in the same repeat, so it has no plastic work and no larger reconstruction. The faces are as the cut leaves them, and may keep part of the boundary. r²SCAN relaxed the faces on a coarser mesh, and their energy is on the bicrystal's. The values in PBEsol and RPBE are single points on r²SCAN's structures, scaled evenly to each method's own bulk volume. The bicrystal's mesh has 32 k-points, a Gaussian smearing of 0.15 eV is extrapolated to none, and the smooth cutoff's middle is 480 eV in r²SCAN, 450 eV in PBEsol and 450 eV in RPBE. The search for lower electronic states was on for these energies.", "search": "Potentials only proposed the structures. 1,969 trials, many with annealing, varied the grains' slide and the boundary's number of atoms, in repeats of up to 2 coincidence cells, at the crystal's own composition. Most ran on the learned potential NEP89, and the learned potential PET-MAD ranked the best. The first two searches, which were independent, ended on the same energy. r²SCAN relaxed 6 candidates, and this is the lowest that ended soundly, or the simplest within 0.003 J/m² plus 0.7% of it. The cut is the weakest that the potential found among 138 flat and wavy ones, with the two weakest compared in r²SCAN.", "lab_check": "Our energies of conducting compounds' boundaries have no lab check, as we found no usable measurement.", "our_tests": "These are of samples from all our crystals. Of 62 boundaries searched again, about three times as long and from other seeds, 4 fell by 3 to 5% in energy and no other by over 1%. In 30, grains 1.7 times as thick changed the energy by 1.3% on average (at most 6.5%), and the excess volume by 0.03 Å (10% of its mean). Relaxing 13 again, with no symmetry and the program's own tolerances and test for saddles, left 12 within 0.5%, while one grain of the other transformed. On six, VASP's r²SCAN was within 3% of our DFT code's in the work of separation, and in the energy within 4%, or 0.003 J/m² for a twin of 0.02.", "doubts": ["Its work of separation is an upper bound, as a larger repeat or a further search may find a weaker cut."], "geometry": {"relation": "The upper grain is the lower one turned by 180° about the boundary's normal.", "disorientation_deg": 22.6, "lower_grain's_directions": {"x": "[001]", "y": "[2-30]"}, "r²SCAN_lattice_constants_A": [5.386, 5.386, 5.386], "in_series": ["symmetric tilt about [001], at 67.4° (the tilt angle, which is 0° on (100))"]}, "boundary_energy_J_m2": {"r²SCAN": 0.961, "PBEsol": 0.916, "RPBE": 0.788}, "work_of_separation_J_m2": {"r²SCAN": 1.84, "PBEsol": 2.1, "RPBE": 1.41}, "agreement": "The methods agree on the sign of the boundary's energy, and span 18% of r²SCAN's value. The methods agree on the sign of the work of separation, and span 38% of r²SCAN's value.", "r²SCAN_form": {"about": "A bond joins unlike atoms within 2.92 Å, so any between like atoms go uncounted. An atom is disturbed if its nearest shells, of twelve or more atoms, lie, as a root mean square, over a tenth of the shortest bond from their places in either grain. A hole's radius is the distance from its middle to the nearest nucleus. Counts are for one boundary.", "excess_volume_A3_per_A2": 0.32, "repeat_in_coincidence_cells": 2, "repeat's_area_A2": 104.6, "the_boundary's_plane_is": "no mirror or glide plane", "disturbed_atoms_per_nm2": 49.7, "net_bonds_missing_per_nm2": 8.6, "bonds_cut_in_separation_per_nm2": 14.3, "shortest_distances_A": {"bicrystal": {"Ni–Ni": 2.43, "Ni–Si": 2.22, "Si–Si": 2.36}, "bulk": {"Ni–Ni": 3.81, "Ni–Si": 2.33, "Si–Si": 2.69}}, "roomiest_hole's_radius_A": {"bicrystal": 2.45, "bulk": 2.33}}, "r²SCAN_sites": {"about": "The 12 most disturbed of the boundary's unlike sites, and then the bulk's.", "columns": ["element", "height_over_the_boundary_A", "in_each_repeat", "bonds", "shortest_bond_A", "mean_bond_A", "voronoi_volume_A3", "bader_charge_e"], "rows": [["Ni", -0.38, 1, 6, 2.31, 2.41, 12.9, -0.36], ["Si", -0.47, 1, 4, 2.34, 2.43, 14.9, 0.3], ["Si", -0.45, 1, 3, 2.33, 2.49, 15.7, 0.2], ["Si", 0.76, 1, 3, 2.25, 2.29, 13.6, 0.26], ["Si", -0.37, 1, 3, 2.3, 2.4, 15.9, 0.26], ["Si", 0.7, 1, 4, 2.27, 2.31, 14.7, 0.39], ["Si", 0.76, 1, 3, 2.23, 2.29, 13.6, 0.36], ["Si", 1.98, 1, 3, 2.3, 2.32, 14.1, 0.31], ["Ni", -0.96, 1, 7, 2.22, 2.28, 10.7, -1.06], ["Ni", 1.43, 1, 7, 2.29, 2.41, 13.4, -0.58], ["Si", 1.98, 1, 3, 2.32, 2.34, 15.2, 0.28], ["Ni", 1.35, 1, 7, 2.3, 2.4, 12.9, -0.53], ["Ni", "bulk", null, 8, 2.33, 2.33, 11.0, -0.98], ["Si", "bulk", null, 4, 2.33, 2.33, 14.0, 0.49]]}, "r²SCAN_other_forms": [{"repeat_in_coincidence_cells": 1, "boundary_energy_J_m2": 1.0, "excess_volume_A3_per_A2": 0.25}, {"repeat_in_coincidence_cells": 2, "boundary_energy_J_m2": 1.0, "excess_volume_A3_per_A2": 0.3}], "r²SCAN_structure": {"about": "The relaxed bicrystal, in Cartesian Å. One boundary lies at z = 12.64, and the other at about 0.", "cell": [[10.772, 0.0, 0.0], [2.693, 9.71, 0.0], [0.0, 0.0, 25.278]], "atoms": ["Si 2.60 0.24 0.70", "Si 7.94 0.27 0.76", "Si 5.55 0.27 0.76", "Ni 6.74 2.30 0.79", "Ni 1.39 2.17 0.79", "Si 5.35 4.16 0.84", "Si 8.13 4.16 0.84", "Si 2.72 4.10 0.85", "Si 10.77 4.05 0.86", "Ni 6.72 6.05 1.35", "Ni 12.10 5.95 1.43", "Si 5.43 7.87 1.93", "Si 8.08 7.83 1.97", "Si 10.78 7.78 1.98", "Si 2.60 7.87 1.98", "Ni 12.03 9.69 2.51", "Ni 4.11 0.04 2.51", "Si 10.76 1.83 2.56", "Si 2.71 1.91 2.63", "Si 8.09 1.93 2.65", "Si 5.41 1.96 2.66", "Ni 9.42 3.77 2.89", "Ni 4.05 3.79 2.91", "Si 8.04 5.58 3.24", "Si 5.41 5.62 3.24", "Si 2.68 5.62 3.25", "Si 10.79 5.57 3.28", "Ni 4.05 7.49 3.75", "Ni 9.42 7.43 3.79", "Si 2.71 9.37 4.19", "Si 5.38 9.35 4.22", "Si 8.14 9.34 4.26", "Si 10.73 9.33 4.27", "Ni 1.36 1.53 4.49", "Ni 6.74 1.55 4.53", "Si 10.77 3.37 4.75", "Si 8.10 3.40 4.80", "Si 2.72 3.39 4.81", "Si 5.37 3.40 4.82", "Ni 12.13 5.24 5.17", "Ni 6.73 5.24 5.17", "Si 2.70 7.08 5.61", "Si 5.39 7.08 5.62", "Si 10.79 7.07 5.64", "Si 8.08 7.07 5.64", "Ni 6.75 8.94 6.07", "Ni 12.13 8.95 6.07", "Si 2.71 1.12 6.34", "Si 10.79 1.13 6.35", "Si 5.39 1.13 6.37", "Si 8.10 1.13 6.37", "Ni 9.45 3.00 6.66", "Ni 4.04 2.99 6.70", "Si 2.69 4.85 7.05", "Si 10.81 4.84 7.06", "Si 5.40 4.85 7.06", "Si 8.07 4.84 7.07", "Ni 4.03 6.69 7.50", "Ni 9.44 6.68 7.51", "Si 5.39 8.54 7.87", "Si 2.70 8.55 7.89", "Si 8.09 8.52 7.89", "Si 10.78 8.55 7.91", "Ni 1.38 0.73 8.17", "Ni 6.74 0.72 8.19", "Si 10.81 2.62 8.54", "Si 8.10 2.62 8.57", "Si 5.39 2.61 8.59", "Si 2.73 2.62 8.60", "Ni 1.38 4.48 8.89", "Ni 6.73 4.45 8.90", "Si 5.34 6.25 9.39", "Si 10.74 6.24 9.42", "Si 8.12 6.21 9.42", "Si 2.73 6.30 9.44", "Ni 6.70 8.08 9.71", "Ni 12.11 8.11 9.74", "Si 5.30 0.32 9.97", "Si 2.77 0.36 10.00", "Si 10.73 0.32 10.00", "Si 8.13 0.39 10.09", "Ni 9.51 2.26 10.33", "Ni 4.09 2.28 10.52", "Si 2.60 4.10 10.88", "Si 5.50 4.13 10.88", "Si 10.92 4.02 10.94", "Si 7.95 3.89 11.13", "Ni 4.02 5.83 11.41", "Ni 9.42 5.74 11.42", "Si 8.07 7.64 11.56", "Si 10.73 7.68 11.57", "Si 5.32 7.74 11.57", "Si 2.70 7.84 11.65", "Ni 9.32 9.54 11.68", "Ni 1.38 0.02 11.71", "Si 5.78 1.99 12.17", "Si 2.47 2.02 12.19", "Ni 8.11 1.81 12.26", "Si 10.63 1.74 12.27", "Si 10.86 9.47 13.34", "Si 5.52 9.44 13.40", "Si 7.91 9.44 13.40", "Ni 6.72 7.41 13.43", "Ni 12.08 7.54 13.43", "Si 8.12 5.55 13.48", "Si 5.33 5.55 13.48", "Si 10.75 5.61 13.49", "Si 2.70 5.66 13.50", "Ni 6.75 3.66 13.99", "Ni 1.37 3.76 14.07", "Si 8.04 1.84 14.57", "Si 5.39 1.88 14.61", "Si 2.69 1.93 14.61", "Si 10.87 1.84 14.62", "Ni 1.43 0.02 15.15", "Ni 9.36 9.67 15.15", "Si 2.71 7.88 15.20", "Si 10.75 7.80 15.27", "Si 5.38 7.78 15.29", "Si 8.05 7.75 15.30", "Ni 4.05 5.94 15.53", "Ni 9.41 5.92 15.55", "Si 5.43 4.13 15.88", "Si 8.05 4.09 15.88", "Si 10.78 4.09 15.89", "Si 2.67 4.14 15.92", "Ni 9.41 2.22 16.39", "Ni 4.05 2.28 16.43", "Si 10.75 0.34 16.83", "Si 8.08 0.36 16.86", "Si 5.33 0.37 16.90", "Si 2.74 0.38 16.91", "Ni 12.11 8.18 17.13", "Ni 6.72 8.16 17.17", "Si 2.70 6.34 17.39", "Si 5.36 6.31 17.44", "Si 10.75 6.32 17.44", "Si 8.09 6.31 17.46", "Ni 1.33 4.47 17.80", "Ni 6.74 4.47 17.81", "Si 10.77 2.63 18.25", "Si 8.08 2.63 18.25", "Si 2.68 2.64 18.28", "Si 5.39 2.64 18.28", "Ni 6.72 0.77 18.70", "Ni 1.33 0.76 18.71", "Si 10.76 8.59 18.98", "Si 2.67 8.58 18.99", "Si 8.08 8.58 19.01", "Si 5.37 8.58 19.01", "Ni 4.02 6.71 19.29", "Ni 9.43 6.72 19.34", "Si 10.78 4.86 19.69", "Si 2.66 4.87 19.70", "Si 8.07 4.86 19.70", "Si 5.39 4.87 19.71", "Ni 9.43 3.02 20.14", "Ni 4.02 3.03 20.15", "Si 8.08 1.17 20.51", "Si 10.77 1.16 20.53", "Si 5.38 1.19 20.53", "Si 2.69 1.16 20.55", "Ni 12.08 8.98 20.81", "Ni 6.73 8.99 20.83", "Si 2.66 7.09 21.18", "Si 5.36 7.09 21.21", "Si 8.08 7.10 21.23", "Si 10.74 7.09 21.24", "Ni 12.08 5.23 21.53", "Ni 6.73 5.26 21.54", "Si 8.13 3.46 22.03", "Si 2.73 3.47 22.06", "Si 5.34 3.50 22.06", "Si 10.74 3.41 22.08", "Ni 6.76 1.63 22.35", "Ni 1.36 1.60 22.38", "Si 8.16 9.39 22.61", "Si 2.74 9.39 22.64", "Si 10.69 9.35 22.64", "Si 5.34 9.32 22.72", "Ni 3.95 7.45 22.97", "Ni 9.37 7.43 23.15", "Si 10.87 5.61 23.52", "Si 7.97 5.58 23.52", "Si 2.55 5.69 23.58", "Si 5.52 5.82 23.77", "Ni 9.45 3.88 24.05", "Ni 4.05 3.97 24.06", "Si 5.39 2.07 24.20", "Si 2.74 2.03 24.20", "Si 8.14 1.97 24.21", "Si 10.76 1.87 24.29", "Ni 4.14 0.17 24.32", "Ni 12.09 9.69 24.34", "Si 7.69 7.72 24.81", "Si 11.00 7.69 24.83", "Ni 5.36 7.90 24.90", "Si 2.83 7.97 24.91"]}, "run_times": ["search for the boundary's low forms, on the learned potential NEP89 (in LAMMPS) and the learned potential PET-MAD, 4 runs: 645 to 1,640 s each on 16 vCPUs (AMD EPYC).", "r²SCAN relaxation of the bulk, in our DFT code (3 atoms): 19 s on 16 vCPUs (AMD EPYC).", "r²SCAN relaxation of one form of the boundary, with single points of it and of the perfect crystal, in our DFT code, 2 runs (198 atoms): 440 to 533 s each on 32 vCPUs (AMD EPYC).", "r²SCAN relaxation of one form of the boundary, with single points of it and of the perfect crystal, in our DFT code, 4 runs (96 to 102 atoms): 317 to 413 s each on 16 vCPUs (AMD EPYC, Intel Xeon).", "r²SCAN single points of the bicrystal and the perfect crystal, in our DFT code, 3 runs (102 to 198 atoms): 728 to 1,008 s each on 32 vCPUs (AMD EPYC, Intel Xeon).", "search for the weakest cut, on the learned potential PET-MAD (198 atoms): 183 s on 16 vCPUs (Intel Xeon).", "r²SCAN relaxation and single point of the cleaved cell, in our DFT code, 2 runs (198 atoms): 1,175 to 1,311 s each on 32 vCPUs (AMD EPYC).", "PBEsol relaxation of the bulk, in our DFT code (3 atoms): 17 s on 16 vCPUs (AMD EPYC).", "PBEsol single points of the bicrystal and the perfect crystal, in our DFT code (198 atoms): 552 s on 32 vCPUs (AMD EPYC).", "PBEsol single point of the cleaved cell, in our DFT code (198 atoms): 972 s on 32 vCPUs (Intel Xeon).", "RPBE relaxation of the bulk, in our DFT code (3 atoms): 24 s on 16 vCPUs (AMD EPYC).", "RPBE single points of the bicrystal and the perfect crystal, in our DFT code (198 atoms): 611 s on 32 vCPUs (AMD EPYC).", "RPBE single point of the cleaved cell, in our DFT code (198 atoms): 574 s on 32 vCPUs (AMD EPYC)."]}